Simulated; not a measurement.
{"material": "P-3m1 Er₂O₂Se(01-11) on P4/nmm BiOF(001)", "family": "junctions of semiconductors and insulators", "design": {"substrate": "BiOF", "film": "Er2O2Se", "fit": 1}, "method": "One abrupt interface between two stoichiometric slabs in vacuum, at 0 K, with the film strained to the substrate. Indices are on the axes of each space group's standard setting. Each crystal was relaxed beforehand in r²SCAN+rVV10 in VASP. The learned potential PET-MAD ranked its faces and endings, and with D3 chose the arrangement, and but for magnetic metals and some other magnets set the film's thinning and inner displacements and each slab's far face, which DFT holds as they are. r²SCAN+rVV10 in our DFT code (PAW, 480 eV, dipole correction) relaxed up to 6 Å on each side of the interface, and the same atoms of each slab alone, for up to three pairs of endings. The values are those of the pair with the highest work of separation less the cost of its two cuts, which is the potential's less what the bare slabs gain in DFT. Band edges are those of the unstrained bulk crystals in HSE06, plus any spin–orbit shift, lined up by the atoms' potentials in each slab's middle, and followed to the interface along any field there. The spin–orbit shifts of BiOF are HSE06's own, on that build. They're how far the whole zone's edges move, against the mean potential, when the coupling is turned on. The spin–orbit shifts of Er₂O₂Se are from r²SCAN in VASP.", "check_against_measurements": {"summary": "The valence offsets were compared with published measurements on 103 pairs, whatever face was measured, and the conduction offsets on 40, many of them derived from measured gaps. They were 0.91 and 0.93 eV off (root mean square). Half of the valence offsets were within 0.38 eV, but 19 missed by over 1 eV, and the worst by 3.9 eV. Sorted afterwards, those with a face that is said to be made neutral by a partly filled plane, or with a warning of a field, did no better than predicting no change, and those with a gap of over 6 eV were about 1.2 eV off. The work and the dipole are unchecked. About a fifth of the library was added after this comparison: most of its magnets, ordered alloys and semimetals, every crystal of over 24 atoms, and those with Pr, Nd or a noble gas.", "properties": {"valence offset": {"bar": "missed, with a mean error in a change of 0.92 eV, against a bar of 0.35 and 1.76 for predicting no change", "least_change_taken_as_resolved": "0.95 eV"}, "conduction offset": {"bar": "missed, with a mean error in a change of 0.70 eV, against a bar of 0.35 and 1.42 for predicting no change", "least_change_taken_as_resolved": "0.95 eV"}}}, "known_limit": "Where our DFT code holds a lanthanide's 4f shell in the core, it uses pslibrary's PAW files with an added f projector. That projector was set by agreement with VASP, so a repeat in VASP isn't wholly independent.", "warnings": ["The 4f electrons of Er are held in the core, as for a trivalent atom, by pslibrary's PAW files with an added f projector that was set by agreement with VASP.", "Nothing tests how far the two crystals would react in time, or whether this interface could be grown. Other faces, endings or oxygen contents can give very different values."], "caution": "Some of these results are doubtful; see the notes after them.", "substrate": {"formula": "BiOF", "space_group": "P4/nmm", "lattice_lengths_A": [3.729, 3.729, 6.179], "face": "(001)", "cells_in_the_ending": 1, "outer_planes_before_relaxing": "F, Bi at 0.8 Å, O₂ at 2.1 Å", "on_the_relaxed_bare_face": "each element's outermost atom lies at a depth of 0.0 Å for F, 0.8 Å for Bi and 2.1 Å for O", "hse06_gap_eV": 4.09, "r2scan_rvv10_gap_without_spin_orbit_coupling_eV": 3.78, "spin_orbit_coupling_included": true, "bare_ionisation_energy_eV": 7.49, "bare_electron_affinity_eV": 3.41}, "film": {"formula": "Er2O2Se", "space_group": "P-3m1", "lattice_lengths_A": null, "face": "(01-11)", "cells_in_the_ending": 1, "outer_planes_before_relaxing": "O, Er₂Se at 0.9 Å, O at 1.7 Å, O at 2.9 Å", "on_the_relaxed_bare_face": "each element's outermost atom lies at a depth of 0.0 Å for O, 0.5 Å for Se and 0.6 Å for Er", "note": "The lattice lengths are the unstrained crystal's, and the bare levels the strained film's.", "hse06_gap_eV": 2.97, "r2scan_rvv10_gap_without_spin_orbit_coupling_eV": 2.5, "spin_orbit_coupling_included": true, "bare_ionisation_energy_eV": 5.3, "bare_electron_affinity_eV": 2.33}, "fit": null, "values": {"valence_offset_eV": 2.93, "conduction_offset_eV": 1.82, "work_of_separation_J_per_m2": 1.09, "shortest_distance_across_A": 2.31, "interface_dipole_eV": 0.74, "alignment": "staggered (type II), with the lower conduction edge in BiOF and the higher valence edge in Er₂O₂Se"}, "standard_errors": {}, "definitions": {"valence_offset_eV": "The film's valence edge less the substrate's.", "conduction_offset_eV": "The film's conduction edge less the substrate's.", "work_of_separation_J_per_m2": "The energy to part the interface into two relaxed slabs, with the film still strained.", "shortest_distance_across_A": "The shortest distance between an atom of the substrate and one of the film.", "interface_dipole_eV": "How far joining raises the film's levels against the substrate's, from where a common vacuum level puts them."}, "search": ["the learned potential PET-MAD, with D3's dispersion, relaxed 32 placings, and has a work of separation of 1.11 J/m² for this one", "BiOF ends, before relaxing and in one cell of its face, in F, Bi at 0.8 Å, O₂ at 2.1 Å", "Er₂O₂Se ends, before relaxing and in one cell of its face, in O, Er₂Se at 0.9 Å, O at 1.7 Å, O at 2.9 Å", "the potential has no spin, and was given Y in place of Er"], "other_endings": [], "bonding": "shortest distance across 2.31 Å (Er–F, the film's atom first); contacts within 1.17 times their covalent radii and 0.7 Å of both atoms' shortest: Er–F 7.2 per nm² at 2.31–2.33 Å", "structure": {"cell_A": [[3.729, 0.0, 0.0], [0.0, 14.916, 0.0], [0.0, 0.0, 51.2]], "symbols": "F Bi O O Bi F F Bi O O Bi F F Bi O O Bi F F Bi O O Bi F F Bi O O Bi F F Bi O O Bi F F Bi O O Bi F F Bi O O Bi F F Bi O O Bi F F Bi O O Bi F F Bi O O Bi F F Bi O O Bi F O Er Se Er O O Er Se Er O O Er Se Er O O Er Se Er O O Er Se Er O O Er Se Er O O Er Se Er O O Er Se Er O O Er Se Er O O Er Se Er O O Er Se Er O O Er Se Er O O Er Se Er O O Er Se Er O", "substrate_atoms": 72, "positions_from_the_learned_potential_A": [[2.0, 0.17, 6.71], [3.63, 1.75, 7.53], [3.71, 14.89, 8.84], [1.84, 1.85, 8.84], [1.82, 14.86, 10.13], [0.05, 1.94, 11.0], [1.86, 0.0, 12.88], [0.0, 1.86, 13.73], [0.0, 0.0, 15.03], [1.86, 1.86, 15.03], [1.86, 0.0, 16.32], [0.0, 1.86, 17.17], [1.93, 0.02, 19.1], [3.7, 1.85, 19.92], [3.69, 14.91, 21.23], [1.89, 1.87, 21.21], [1.75, 14.9, 22.5], [0.45, 1.9, 23.64], [2.0, 3.9, 6.71], [3.63, 5.47, 7.53], [3.71, 3.71, 8.84], [1.84, 5.58, 8.84], [1.82, 3.67, 10.13], [0.05, 5.67, 11.0], [1.86, 3.73, 12.88], [0.0, 5.59, 13.73], [0.0, 3.73, 15.03], [1.86, 5.59, 15.03], [1.86, 3.73, 16.32], [0.0, 5.59, 17.17], [2.06, 3.77, 19.1], [0.02, 5.57, 19.91], [0.09, 3.72, 21.24], [1.96, 5.58, 21.22], [1.93, 3.73, 22.52], [0.53, 5.54, 23.43], [2.0, 7.63, 6.71], [3.63, 9.2, 7.53], [3.71, 7.44, 8.84], [1.84, 9.3, 8.84], [1.82, 7.4, 10.13], [0.05, 9.4, 11.0], [1.86, 7.46, 12.88], [0.0, 9.32, 13.73], [0.0, 7.46, 15.03], [1.86, 9.32, 15.03], [1.86, 7.46, 16.32], [0.0, 9.32, 17.17], [1.97, 7.45, 19.1], [3.66, 9.31, 19.92], [0.02, 7.46, 21.23], [1.81, 9.33, 21.21], [1.95, 7.44, 22.5], [3.27, 9.36, 23.65], [2.0, 11.36, 6.71], [3.63, 12.93, 7.53], [3.71, 11.16, 8.84], [1.84, 13.03, 8.84], [1.82, 11.13, 10.13], [0.05, 13.12, 11.0], [1.86, 11.19, 12.88], [0.0, 13.05, 13.73], [0.0, 11.19, 15.03], [1.86, 13.05, 15.03], [1.86, 11.19, 16.32], [0.0, 13.05, 17.17], [1.83, 11.23, 19.1], [3.6, 13.03, 19.91], [3.63, 11.18, 21.24], [1.75, 13.04, 21.21], [1.78, 11.19, 22.52], [3.18, 13.0, 23.43], [2.79, 6.88, 44.49], [0.92, 7.88, 43.87], [2.79, 10.21, 44.0], [2.79, 4.94, 43.5], [0.93, 5.89, 42.74], [0.93, 8.41, 41.66], [2.79, 9.41, 40.88], [2.79, 4.16, 40.71], [0.93, 6.39, 40.59], [2.79, 7.39, 39.85], [2.79, 9.84, 38.59], [0.93, 10.84, 37.83], [0.93, 5.58, 37.73], [2.79, 7.78, 37.63], [0.92, 8.78, 36.88], [0.93, 11.27, 35.64], [0.93, 4.81, 34.88], [2.79, 7.01, 34.78], [0.92, 9.21, 34.68], [2.79, 10.21, 33.93], [0.93, 5.24, 32.69], [2.79, 6.24, 31.93], [0.93, 8.44, 31.84], [2.79, 10.63, 31.74], [2.79, 4.17, 30.98], [2.77, 6.64, 29.72], [0.91, 7.63, 28.94], [2.79, 9.85, 28.83], [2.76, 4.61, 28.71], [0.89, 5.6, 27.95], [0.88, 8.09, 26.75], [2.79, 9.04, 25.94], [1.02, 11.27, 25.76], [0.8, 6.06, 25.71], [2.66, 7.05, 25.03], [0.92, 14.34, 44.49], [2.79, 0.43, 43.87], [0.93, 2.75, 44.0], [0.92, 12.39, 43.5], [2.79, 13.35, 42.74], [2.79, 0.95, 41.66], [0.93, 1.95, 40.88], [0.92, 11.61, 40.71], [2.79, 13.85, 40.59], [0.93, 14.85, 39.85], [0.93, 2.39, 38.59], [2.79, 3.39, 37.83], [2.79, 13.04, 37.73], [0.92, 0.32, 37.63], [2.79, 1.32, 36.88], [2.79, 3.81, 35.64], [2.79, 12.27, 34.88], [0.93, 14.47, 34.78], [2.79, 1.75, 34.68], [0.92, 2.75, 33.93], [2.79, 12.7, 32.69], [0.93, 13.7, 31.93], [2.79, 0.98, 31.84], [0.92, 3.17, 31.74], [0.92, 11.63, 30.98], [0.95, 14.1, 29.72], [2.81, 0.17, 28.94], [0.92, 2.39, 28.83], [0.96, 12.06, 28.71], [2.83, 13.05, 27.95], [2.84, 0.63, 26.75], [0.93, 1.58, 25.94], [2.7, 3.81, 25.76], [2.91, 13.52, 25.71], [1.06, 14.5, 25.03]], "relaxed_positions_A": [[2.0, 0.17, 6.71], [3.63, 1.75, 7.53], [3.71, 14.89, 8.84], [1.84, 1.85, 8.84], [1.82, 14.86, 10.13], [0.05, 1.94, 11.0], [1.86, 0.0, 12.88], [0.0, 1.86, 13.73], [0.0, 0.0, 15.03], [1.86, 1.86, 15.03], [1.86, 0.0, 16.32], [0.0, 1.86, 17.17], [1.85, -0.03, 19.06], [3.75, 1.87, 19.92], [3.71, 14.92, 21.21], [1.9, 1.87, 21.19], [1.77, 14.91, 22.5], [0.47, 1.88, 23.64], [2.0, 3.9, 6.71], [3.63, 5.47, 7.53], [3.71, 3.71, 8.84], [1.84, 5.58, 8.84], [1.82, 3.67, 10.13], [0.05, 5.67, 11.0], [1.86, 3.73, 12.88], [0.0, 5.59, 13.73], [0.0, 3.73, 15.03], [1.86, 5.59, 15.03], [1.86, 3.73, 16.32], [0.0, 5.59, 17.17], [1.96, 3.76, 19.06], [0.08, 5.59, 19.91], [0.08, 3.73, 21.22], [1.96, 5.59, 21.21], [1.92, 3.74, 22.52], [0.53, 5.54, 23.42], [2.0, 7.63, 6.71], [3.63, 9.2, 7.53], [3.71, 7.44, 8.84], [1.84, 9.3, 8.84], [1.82, 7.4, 10.13], [0.05, 9.4, 11.0], [1.86, 7.46, 12.88], [0.0, 9.32, 13.73], [0.0, 7.46, 15.03], [1.86, 9.32, 15.03], [1.86, 7.46, 16.32], [0.0, 9.32, 17.17], [1.87, 7.43, 19.06], [3.71, 9.33, 19.92], [0.02, 7.46, 21.21], [1.83, 9.33, 21.19], [1.96, 7.45, 22.5], [3.25, 9.34, 23.64], [2.0, 11.36, 6.71], [3.63, 12.93, 7.53], [3.71, 11.16, 8.84], [1.84, 13.03, 8.84], [1.82, 11.13, 10.13], [0.05, 13.12, 11.0], [1.86, 11.19, 12.88], [0.0, 13.05, 13.73], [0.0, 11.19, 15.03], [1.86, 13.05, 15.03], [1.86, 11.19, 16.32], [0.0, 13.05, 17.17], [1.76, 11.22, 19.06], [3.65, 13.05, 19.91], [3.64, 11.18, 21.22], [1.77, 13.05, 21.21], [1.8, 11.19, 22.52], [3.19, 13.0, 23.42], [2.79, 6.88, 44.3], [0.93, 7.88, 43.68], [2.79, 10.21, 43.81], [2.79, 4.94, 43.32], [0.93, 5.89, 42.55], [0.93, 8.41, 41.47], [2.79, 9.41, 40.69], [2.79, 4.16, 40.52], [0.93, 6.39, 40.4], [2.79, 7.39, 39.67], [2.79, 9.84, 38.4], [0.93, 10.84, 37.64], [0.93, 5.58, 37.54], [2.79, 7.78, 37.44], [0.93, 8.78, 36.69], [0.93, 11.27, 35.45], [0.93, 4.81, 34.69], [2.79, 7.01, 34.6], [0.93, 9.2, 34.5], [2.79, 10.21, 33.74], [0.93, 5.24, 32.5], [2.8, 6.24, 31.75], [0.93, 8.43, 31.65], [2.79, 10.63, 31.55], [2.79, 4.17, 30.79], [2.77, 6.64, 29.57], [0.91, 7.62, 28.83], [2.8, 9.85, 28.7], [2.76, 4.62, 28.59], [0.89, 5.6, 27.85], [0.88, 8.08, 26.67], [2.8, 9.02, 25.9], [1.02, 11.26, 25.67], [0.81, 6.06, 25.66], [2.66, 7.03, 24.99], [0.93, 14.34, 44.3], [2.79, 0.42, 43.68], [0.93, 2.75, 43.81], [0.93, 12.39, 43.32], [2.79, 13.35, 42.55], [2.79, 0.95, 41.47], [0.93, 1.95, 40.69], [0.93, 11.61, 40.52], [2.79, 13.85, 40.4], [0.93, 14.84, 39.67], [0.93, 2.39, 38.4], [2.8, 3.39, 37.64], [2.79, 13.04, 37.54], [0.93, 0.32, 37.44], [2.79, 1.32, 36.69], [2.79, 3.81, 35.45], [2.8, 12.27, 34.69], [0.93, 14.47, 34.6], [2.79, 1.75, 34.5], [0.93, 2.75, 33.74], [2.79, 12.69, 32.5], [0.93, 13.69, 31.75], [2.79, 0.98, 31.65], [0.93, 3.17, 31.55], [0.93, 11.63, 30.79], [0.96, 14.1, 29.57], [2.82, 0.16, 28.83], [0.92, 2.39, 28.7], [0.96, 12.07, 28.59], [2.84, 13.05, 27.85], [2.84, 0.62, 26.67], [0.93, 1.57, 25.9], [2.7, 3.8, 25.67], [2.91, 13.52, 25.66], [1.06, 14.49, 24.99]], "largest_force_eV_per_A": 0.035}, "notes_on_the_results": {"warnings": ["The comparison with measurements had no search of the whole zone, and took every spin–orbit shift from r²SCAN, so it doesn't test how the edges of BiOF are found here."], "why_null": "Values of lattice_lengths_A and fit that aren't known to be sound are left out."}, "run_times": ["structure search with the learned potential PET-MAD and D3 (142 atoms): 266 s on 16 vCPUs (AMD EPYC).", "r²SCAN+rVV10 potentials and edges of a bulk crystal in our DFT code, 2 runs (5 to 6 atoms): 4 s each on 16 vCPUs (AMD EPYC).", "HSE06 band edges of a bulk crystal in our DFT code (6 atoms): 6 s on 16 vCPUs (AMD EPYC).", "HSE06 band edges of a bulk crystal in our DFT code (5 atoms): 28 s on 16 vCPUs (AMD EPYC).", "r²SCAN+rVV10 relaxation of a slab in our DFT code, 3 runs (70 to 142 atoms): 31 to 1,110 s each on 16 vCPUs (AMD EPYC, Intel Xeon).", "r²SCAN+rVV10 single point of a slab in our DFT code, 3 runs (70 to 142 atoms): 34 to 216 s each on 16 vCPUs (AMD EPYC, Intel Xeon).", "HSE06 band edges of BiOF, at listed points and over the zone, in our DFT code (6 atoms): 12 s on 16 vCPUs (AMD EPYC).", "HSE06 band edges of BiOF over the zone, without and with spin–orbit coupling, each started from r²SCAN, in our DFT code (6 atoms): 38 s on 16 vCPUs (Intel Xeon).", "HSE06 band edges of Er₂O₂Se, at listed points and over the zone, in our DFT code (5 atoms): 11 s on 16 vCPUs (AMD EPYC)."]}